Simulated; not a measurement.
{"subject": "Segregation of S to the Σ5 (310)[001] symmetric tilt boundary of W (bcc)", "series": ["Guests at the Σ5 (310)[001] symmetric tilt boundary of W (bcc), in which the guest changes", "S at the grain boundaries of W (bcc), in which the boundary changes", "S at the Σ5 (310)[001] symmetric tilt boundary of bcc metals, in which the host changes"], "method": "Plane-wave PAW r²SCAN, at a cutoff of 330 eV, with no spin–orbit coupling, zero-point energy or entropy. The periodic cell has 130 sites and one guest for every 0.79 nm² of the boundary, 9.4 Å from its images. Its size is fixed, and its second boundary, whose atoms are held, is 13.3 Å away. The learned potential PET-MAD proposed forms at the boundary from 56 starts. r²SCAN relaxed 5 of those forms, mostly the likeliest to be lowest. The perfect crystal, in a cell of 128 sites, was searched likewise. The starts had the guest both on sites and in holes, and an atom that it replaces goes to the perfect crystal. A guest beside a vacancy wasn't tried, and a large one may lie lower there. Relaxations ran to 0.015 eV/Å, looser than the program's default, on 5 k-points with a Gaussian smearing of 0.25 eV. Each energy is a single point on 26 k-points, at a smearing of 0.15 eV, with a search for lower electronic states, extrapolated to no smearing. In those the program solves a few k-points and interpolates to the rest, which isn't its default, and the search's trials take a coarser mesh. The other cells' meshes are about as dense. The other methods are such single points on r²SCAN's lowest structures, scaled to their own volume of W: PBEsol (330 eV, lengths × 0.9952) and RPBE (330 eV, lengths × 1.0091). Neighbours are an element's atoms up to 1.25 times as far as its nearest. A segregation energy is a form's energy less that of the guest's lowest form in the perfect crystal, so a negative one means that the boundary binds it. Whether the guest would dissolve or precipitate isn't tested.", "known_errors": "In our tests on 14 cases in metals, twice the area moved the lowest segregation energy by 0.04 eV on average (6% of the mean size, and at most 0.20 eV), and the change in the work of separation by 0.05 eV on average (5% of the mean size, and at most 0.39 eV). Harder searches on other potentials found a form over 0.05 eV lower, in the bulk or at the boundary, in none of 40 random cases, and on the faces in 1 of 40.", "lab_check": "This sort missed its lab check, of segregation energies in metals. Differences between guests' enthalpies in one metal were off by 0.43 eV, or 139% of their measured size. The median of three of our higher-energy boundaries stood for a polycrystal. Ours is the lowest site's energy at 0 K, while a measurement is made hot, and averages over many sites.", "clean_boundary": {"method": "r²SCAN", "crystal": "bcc", "sigma": 5, "disorientation_deg": 36.87, "energy_J_m2": 2.387, "excess_volume_A": 0.31, "work_of_separation_J_m2": 5.77, "roomiest_hole_radius_A": 2.23, "roomiest_hole_radius_in_the_bulk_A": 1.77, "repeat_in_coincidence_cells": 1, "found_by": "A search of 2,115 trials on interatomic potentials, ranked by the learned PET-MAD, varied the grains' slide, the boundary's number of atoms and its repeat, at the crystal's composition. r²SCAN relaxed the lowest candidates, and this is the lowest of those that ended soundly, or the simplest that ties with it."}, "in_the_perfect_crystal": [{"form": "in place of W", "r²SCAN": {"site_without_the_guest": {"neighbours": "14 W at a mean 2.92 Å", "Voronoi_volume_A3": 15.9}, "guest_off_that_site_A": 0.49, "guest_to_neighbours_A": {"W": [2.48, 2.48, 2.48, 2.49, 2.74, 3.05, 3.06, 3.06, 3.06]}, "guest_Voronoi_volume_A3": 15.7, "largest_move_of_the_host_A": 0.06, "guest_Bader_charge_e": -0.99}}], "at_the_boundary": [{"form": "interstitial, on the plane", "such_places_per_nm2": 6.3, "r²SCAN": {"nearest_site_of_the_clean_cell_A": 2.13, "guest_to_neighbours_A": {"W": [2.35, 2.35, 2.42, 2.42, 2.45, 2.45, 2.56, 2.57]}, "guest_Voronoi_volume_A3": 12.2, "largest_move_of_the_host_A": 0.23, "guest_Bader_charge_e": -1.43, "segregation_energy_eV": -3.02}}, {"form": "off its site, 0.2 Å from the plane, with one W site left empty 1.7 Å away", "such_places_per_nm2": 12.6, "r²SCAN": {"site_without_the_guest": {"neighbours": "11 W at a mean 2.89 Å", "Voronoi_volume_A3": 16.9}, "guest_off_that_site_A": 1.66, "guest_to_neighbours_A": {"W": [2.34, 2.35, 2.41, 2.55, 2.55, 2.64, 2.79]}, "guest_Voronoi_volume_A3": 15.4, "largest_move_of_the_host_A": 0.15, "guest_Bader_charge_e": -1.23, "segregation_energy_eV": -2.07}}, {"form": "interstitial, 1.0 Å from the plane", "such_places_per_nm2": 12.6, "r²SCAN": {"nearest_site_of_the_clean_cell_A": 1.31, "guest_to_neighbours_A": {"W": [2.32, 2.38, 2.39, 2.44, 2.51, 2.61, 2.62]}, "guest_Voronoi_volume_A3": 13.8, "largest_move_of_the_host_A": 1.18, "guest_Bader_charge_e": -1.27, "segregation_energy_eV": -1.97}}, {"form": "in place of W, 0.2 Å from the plane (the roomiest site)", "such_places_per_nm2": 6.3, "r²SCAN": {"site_without_the_guest": {"neighbours": "14 W at a mean 3.03 Å", "Voronoi_volume_A3": 18.0}, "guest_off_that_site_A": 0.64, "guest_to_neighbours_A": {"W": [2.52, 2.53, 2.55, 2.67, 2.67, 2.71, 2.83, 3.1]}, "guest_Voronoi_volume_A3": 16.9, "largest_move_of_the_host_A": 0.28, "guest_Bader_charge_e": -1.06, "segregation_energy_eV": -1.73}}, {"form": "interstitial, on the plane", "such_places_per_nm2": 6.3, "r²SCAN": {"nearest_site_of_the_clean_cell_A": 1.58, "guest_to_neighbours_A": {"W": [2.25, 2.25, 2.4, 2.4, 2.49, 2.49]}, "guest_Voronoi_volume_A3": 14.1, "largest_move_of_the_host_A": 0.74, "guest_Bader_charge_e": -1.22, "segregation_energy_eV": -1.71}}], "lowest_form": {"segregation_energy_eV": {"r²SCAN": -3.02, "PBEsol": -2.76, "RPBE": -2.58}, "agreement": "The methods agree on the sign. In r²SCAN, PBEsol and RPBE the boundary binds the guest. They span 0.44 eV, or 15% of the largest."}, "cohesion": {"method": "The cell is parted at the weakest cut that was found for the clean boundary (others may be as weak) by 13 Å of vacuum, with a dipole correction, and relaxed. The change in the work of separation is the guest's energy on the faces less that in its lowest form at the boundary (Rice and Wang's measure), so a positive one strengthens it and a negative one embrittles it. This is ideal brittle parting, with no plasticity, and it matters only as far as the guest gathers there. r²SCAN relaxed 2 of the potential's forms on the faces.", "lab_check": "This sort passed its lab check, of the sign of a guest's effect on cohesion in metals. Most of those measurements are loose, and the size of the change is unchecked.", "with_the_guest_in_its_lowest_form_on_or_just_under_either_face": {"form": "added, 1.6 Å beyond the outermost plane of a face", "r²SCAN": {"guest_to_neighbours_A": {"W": [2.41, 2.41, 2.52]}, "largest_move_of_the_host_A": 0.08, "guest_Bader_charge_e": -0.93, "change_in_work_function_eV": 0.24, "segregation_energy_eV": -6.22}, "change_in_work_of_separation_eV_per_guest": {"r²SCAN": -3.2, "PBEsol": -2.67, "RPBE": -3.13}, "at_this_coverage": {"r²SCAN": {"J_m2": -0.65, "percent_of_the_clean_work": -11.2}}, "agreement": "The methods agree on the sign. In r²SCAN, PBEsol and RPBE it lowers the work of separation of the boundary. They span 0.53 eV, or 17% of the largest."}, "with_the_guest_left_where_that_cut_finds_it": "the same form"}, "structure": {"about": "The lowest form at the boundary, relaxed in r²SCAN, in Å, from the guest outwards. The boundary is normal to z.", "cell": [[7.922, 5.011, 0.0], [-7.922, 5.011, 0.0], [0.0, 0.0, 26.677]], "atoms": "S 0.00 0.00 0.00; W -1.40 1.32 -1.35; W 1.40 1.32 1.35; W -0.23 -0.81 2.27; W 0.23 -0.81 -2.27; W -1.67 -1.80 0.02; W 1.67 -1.80 -0.02; W 1.83 1.27 -1.26; W -1.83 1.27 1.27; W 0.00 3.37 0.00; W 2.94 -0.79 2.19; W -2.95 -0.79 -2.19; W 0.24 2.26 -3.21; W -0.24 2.26 3.21; W -0.29 -3.80 1.26; W 0.29 -3.80 -1.26; W 3.39 -0.77 -2.16; W -3.39 -0.76 2.16; W 1.35 -2.77 3.18; W -1.35 -2.77 -3.18; W -1.35 0.24 -4.22; W 1.35 0.24 4.22; W 1.83 0.23 -4.21; W -1.83 0.23 4.21; W 1.83 -2.77 -3.19; W -1.83 -2.77 3.19; W 4.45 1.24 1.26; W -4.45 1.23 -1.26; W 2.95 2.27 3.22; W -2.95 2.27 -3.22; W 4.76 -1.73 -0.01; W -4.76 -1.73 0.00; W 3.41 2.24 -3.18; W -3.41 2.25 3.18; W 5.04 1.21 -1.25; W -5.04 1.21 1.25; W 0.25 -1.77 -5.20; W -0.25 -1.77 5.20; W -4.51 0.23 -4.21; W 4.51 0.23 4.21; W 2.91 -1.77 5.19; W -2.91 -1.77 -5.19; W -1.33 3.25 -5.20; W 1.33 3.25 5.20; W 0.26 1.25 -6.19; W -0.26 1.25 6.19; W -0.25 -4.78 4.20; W 0.25 -4.78 -4.20; W 1.84 3.25 -5.19; W -1.84 3.25 5.19; W 3.41 -1.76 -5.19; W -3.41 -1.76 5.19; W 6.09 -0.77 2.16; W -6.10 -0.77 -2.16; W 5.00 0.23 -4.20; W -5.00 0.23 4.21; W -2.91 1.24 -6.19; W 2.91 1.25 6.19; W 6.57 -0.76 -2.19; W -6.57 -0.76 2.19; W 3.43 1.25 -6.19; W -3.43 1.25 6.19; W -1.32 -0.76 -7.20; W 1.32 -0.76 7.20; W -1.32 -3.76 -6.18; W 1.32 -3.76 6.18; W 1.85 -0.76 -7.20; W -1.85 -0.76 7.20; W -1.85 -3.77 6.19; W 1.85 -3.77 -6.19; W 0.27 4.25 -7.20; W -0.27 4.25 7.20; W -4.49 -0.76 -7.20; W 4.49 -0.76 7.20; W -1.31 2.25 -8.19; W 1.31 2.25 8.19; W 0.27 -2.76 -8.19; W -0.27 -2.76 8.19; W 1.86 2.25 -8.19; W -1.86 2.25 8.19; W 5.02 -0.76 -7.20; W -5.02 -0.76 7.20; W 2.89 -2.76 8.19; W -2.90 -2.76 -8.19; W 0.28 0.25 -9.18; W -0.28 0.25 9.18; W 3.44 -2.76 -8.19; W -3.44 -2.76 8.19; W -2.89 0.25 -9.18; W 2.89 0.25 9.18; W 3.45 0.25 -9.18; W -3.45 0.25 9.18; W -1.29 -1.77 -10.18; W 1.29 -1.77 10.19; W 1.87 -1.77 -10.19; W -1.87 -1.77 10.19; W 0.29 3.24 -10.18; W -0.29 3.24 10.19; W -6.06 0.25 -9.18; W 6.06 0.25 9.18; W -4.46 -1.77 -10.18; W 4.46 -1.77 10.19; W 6.62 0.25 -9.18; W -6.62 0.25 9.18; W -1.30 1.25 -11.20; W 1.30 1.25 11.20; W 1.87 1.25 -11.20; W -1.87 1.25 11.20; W 5.04 -1.77 -10.19; W -5.04 -1.77 10.19; W 0.29 -3.76 -11.20; W -0.29 -3.76 11.20; W -4.47 1.25 -11.20; W 4.47 1.25 11.20; W 0.37 -0.75 -12.11; W -0.37 -0.75 12.11; W 5.04 1.25 -11.20; W -5.04 1.25 11.20; W -2.80 -0.75 -12.11; W 2.80 -0.75 12.11; W 3.54 -0.75 -12.11; W -3.54 -0.75 12.11; W -5.96 -0.75 -12.11; W 5.97 -0.75 12.11; W 0.00 2.22 -13.34; W -1.58 -2.79 -13.34; W 1.58 -2.79 -13.34; W 6.71 -0.75 -12.11; W -6.71 -0.75 12.11; W -3.17 2.22 -13.34; W 3.17 2.22 -13.34"}, "run_times": ["relaxations with the learned potential PET-MAD, which propose the guest's sites, 3 runs (128 to 130 atoms): 87 to 230 s each on 16 vCPUs (AMD EPYC).", "r²SCAN relaxation, 17 runs (128 to 131 atoms): 111 to 962 s each on 8 vCPUs (AMD EPYC, Intel Xeon).", "r²SCAN single point, with a search for lower electronic states, in the DFT code, 2 runs (128 to 130 atoms): 31 to 36 s each on one H200.", "r²SCAN single point, with a search for lower electronic states, in the DFT code, 8 runs (128 to 131 atoms): 459 to 1,176 s each on 16 vCPUs (AMD EPYC, AMD EPYC 9755, Intel Xeon).", "PBEsol stresses of the perfect crystal, for its lattice, in the DFT code (1 atoms): 4 s on 16 vCPUs (AMD EPYC).", "PBEsol single point, with a search for lower electronic states, in the DFT code, 2 runs (128 to 131 atoms): 234 to 326 s each on 16 vCPUs (Intel Xeon).", "PBEsol single point, with a search for lower electronic states, in the DFT code, 3 runs (128 to 130 atoms): 14 to 31 s each on one H200.", "RPBE stresses of the perfect crystal, for its lattice, in the DFT code (1 atoms): 5 s on 16 vCPUs (AMD EPYC).", "RPBE single point, with a search for lower electronic states, in the DFT code, 2 runs (128 to 131 atoms): 141 to 306 s each on 16 vCPUs (AMD EPYC, Intel Xeon).", "RPBE single point, with a search for lower electronic states, in the DFT code, 3 runs (128 to 130 atoms): 12 to 31 s each on one H200.", "PBEsol single point, with a search for lower electronic states, in the DFT code (131 atoms): 25 s on one H100.", "RPBE single point, with a search for lower electronic states, in the DFT code (131 atoms): 30 s on one H100."]}